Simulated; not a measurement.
{"material": "I-4 Ni₃P(110) on I-42m Cu₂ZnGeS₄(110)", "family": "metals on semiconductors and insulators", "design": {"substrate": "Cu2ZnGeS4", "film": "Ni3P", "fit": 1}, "method": "One abrupt interface between two stoichiometric slabs in vacuum, at 0 K, with the film strained to the substrate. Indices are on the axes of each space group's standard setting. Each crystal was relaxed beforehand in r²SCAN+rVV10 in VASP. The learned potential PET-MAD ranked its faces and endings, and with D3 chose the arrangement, and but for magnetic metals and some other magnets set the film's thinning and inner displacements and each slab's far face, which DFT holds as they are. r²SCAN+rVV10 in our DFT code (PAW, 480 eV, dipole correction) relaxed up to 6 Å on each side of the interface, and the same atoms of each slab alone, for up to three pairs of endings. The values are those of the pair with the highest work of separation less the cost of its two cuts, which is the potential's less what the bare slabs gain in DFT. Band edges are those of the unstrained bulk crystals in HSE06, plus any spin–orbit shift from r²SCAN in VASP, lined up by the atoms' potentials in each slab's middle, and followed to the interface along any field there.", "check_against_measurements": {"summary": "The barriers were compared with published measurements on 249 pairs, whatever face was measured and with a pair's two barriers related by its measured gap, and were 0.45 eV off for electrons and 0.53 for holes (root mean square), with the largest misses on wide gaps. Their differences between two substrates under one metal beat predicting none, though for electrons only narrowly without the gaps of over 5 eV, but those between two metals on one substrate didn't: they were 0.44 eV off against 0.38, though 70% of those measured at 0.2 eV or more had the right sign. The works were compared with those of 62 pairs, mostly from liquid drops on ceramics or glass and then raised by 28% (the median by which the solid metals' calculated surface energies exceed their liquids' measured surface tensions), and were 0.76 J/m² too high on average, most of all on nitrides, SiC and diamond, and their differences were worse than predicting none (1.04 against 0.54 J/m²). The dipole is unchecked. Where two metals' barriers were calculated to differ by 0.65 eV or more, the measured difference was typically a third of that, so a ranking of metals is the calculation's, and may not hold in real contacts. The 25 electron barriers that were calculated at 0.6 eV or less, with 1.5 eV or more for holes, were 0.5 eV too low on average. About a fifth of the library was added after this comparison: most of its magnets, ordered alloys and semimetals, every crystal of over 24 atoms, and those with Pr, Nd or a noble gas. Eleven electron barriers with those metals, seven of them Cr's, were then 0.77 eV off, or 0.43 without Cr on BN, which was 2.2 eV too low. Three more were stopped unfinished.", "properties": {"electron barrier": {"bar": "missed, with an error in a change of substrate of 0.63 eV, against a bar of 0.40 and 1.31 for predicting no change", "least_change_taken_as_resolved": "0.65 eV"}, "hole barrier": {"bar": "missed, with an error in a change of substrate of 0.80 eV, against a bar of 0.40 and 1.71 for predicting no change", "least_change_taken_as_resolved": "0.8 eV"}}, "failed": {"a barrier's change between two metals on one substrate": "an error of 0.44 eV, against a bar of 0.40 and 0.38 for predicting no change", "work of separation": "an error in a change of 1.04 J/m², against a bar of 0.45 and 0.54 for predicting no change"}}, "known_limit": "Against measurements of liquid metals on crystals with a gap, this method's works of separation did worse than predicting no change. They are those of ideal, clean faces, and can be many times the measured ones, above all on diamond, SiC and nitrides. Our DFT code often warns that a k-mesh, which is shifted off Γ, lacks the crystal's symmetry. For 107 bulk crystals with that warning, the HSE06 gaps were within 0.1 eV of VASP's. Its effect on the slabs is untested.", "warnings": ["Nothing tests how far the two crystals would react in time, or whether this interface could be grown. Other faces, endings or oxygen contents can give very different values."], "caution": "Some of these results are doubtful; see the notes after them.", "substrate": {"formula": "Cu2ZnGeS4", "space_group": "I-42m", "lattice_lengths_A": [5.262, 5.262, 10.58], "face": "(110)", "cells_in_the_ending": 1, "outer_planes_before_relaxing": "CuS, ZnGeS₂ at 1.9 Å (the cut goes through a plane of Cu₂S₂, and leaves it partly filled, with CuS)", "on_the_relaxed_bare_face": "each element's outermost atom lies at a depth of 0.0 Å for S, 0.7 Å for Cu, 1.9 Å for Ge and 2.5 Å for Zn", "hse06_gap_eV": 1.66, "r2scan_rvv10_gap_without_spin_orbit_coupling_eV": 0.8, "spin_orbit_coupling_included": true, "bare_ionisation_energy_eV": 6.16, "bare_electron_affinity_eV": 4.5}, "film": {"formula": "Ni3P", "space_group": "I-4", "lattice_lengths_A": [8.844, 8.844, 4.317], "face": "(110)", "cells_in_the_ending": 1, "outer_planes_before_relaxing": "Ni₂, NiP at 0.4 Å, P at 1.0 Å, Ni at 1.3 Å", "on_the_relaxed_bare_face": "each element's outermost atom lies at a depth of 0.0 Å for Ni and 0.2 Å for P", "note": "The lattice lengths are the unstrained crystal's, and the bare levels the strained film's.", "bare_work_function_eV": 4.88}, "fit": "3 cells of Ni₃P(110) on 2 of Cu₂ZnGeS₄(110), with [1-1-1] along [1-11], in 78.7 Å² and 192 atoms; the film is strained by −0.1% and −2.7% in the plane and +1.6% along its normal", "values": {"electron_barrier_eV": 0.37, "hole_barrier_eV": 1.29, "work_of_separation_J_per_m2": 1.07, "shortest_distance_across_A": 2.16, "interface_dipole_eV": 0.01}, "standard_errors": {}, "definitions": {"electron_barrier_eV": "The substrate's conduction edge less the Fermi level.", "hole_barrier_eV": "The Fermi level less the substrate's valence edge.", "work_of_separation_J_per_m2": "The energy to part the interface into two relaxed slabs, with the film still strained.", "shortest_distance_across_A": "The shortest distance between an atom of the substrate and one of the film.", "interface_dipole_eV": "How far joining raises the film's levels against the substrate's, from where a common vacuum level puts them."}, "search": ["the learned potential PET-MAD, with D3's dispersion, relaxed 32 placings, and has a work of separation of 1.16 J/m² for this one", "Cu₂ZnGeS₄ ends, before relaxing and in one cell of its face, in CuS, ZnGeS₂ at 1.9 Å (the cut goes through a plane of Cu₂S₂, and leaves it partly filled, with CuS)", "Ni₃P ends, before relaxing and in one cell of its face, in Ni₂, NiP at 0.4 Å, P at 1.0 Å, Ni at 1.3 Å"], "other_endings": [], "bonding": "shortest distance across 2.16 Å (Ni–S, the film's atom first); contacts within 1.17 times their covalent radii and 0.7 Å of both atoms' shortest: Ni–S 3.8 per nm² at 2.16–2.32 Å, P–Cu 2.5 per nm² at 2.38–2.47 Å, Ni–Cu 8.9 per nm² at 2.43–2.68 Å", "structure": {"cell_A": [[6.468, 0.0, 0.0], [2.095, 12.174, 0.0], [0.0, 0.0, 48.0]], "symbols": "Cu S Zn Ge S S S Cu Cu S Zn Ge S S S Cu Cu S Zn Ge S S S Cu Cu S Zn Ge S S S Cu Cu S Zn Ge S S S Cu Cu S Zn Ge S S S Cu Cu S Zn Ge S S S Cu Cu S Zn Ge S S S Cu Cu S Zn Ge S S S Cu Cu S Zn Ge S S S Cu Cu S Zn Ge S S S Cu Cu S Zn Ge S S S Cu Ni Ni P Ni P Ni Ni Ni Ni Ni Ni P Ni P Ni Ni Ni Ni P Ni P Ni Ni Ni Ni Ni Ni P Ni P Ni Ni Ni Ni P Ni P Ni Ni Ni Ni Ni Ni P Ni P Ni Ni Ni Ni P Ni P Ni Ni Ni Ni Ni Ni P Ni P Ni Ni Ni Ni P Ni P Ni Ni Ni Ni Ni Ni P Ni P Ni Ni Ni Ni P Ni P Ni Ni Ni Ni Ni Ni P Ni P Ni Ni", "substrate_atoms": 96, "positions_from_the_learned_potential_A": [[5.69, 3.65, 7.24], [5.23, 5.56, 6.51], [1.93, 3.35, 9.0], [4.29, 6.0, 8.4], [2.1, 5.49, 8.34], [6.45, 2.22, 8.6], [5.36, 5.36, 10.32], [1.1, 5.99, 10.31], [5.36, 3.1, 10.42], [3.25, 2.24, 10.49], [4.28, 6.09, 12.26], [2.14, 3.04, 12.26], [6.47, 2.34, 12.26], [2.08, 5.29, 12.26], [3.24, 2.27, 14.07], [5.37, 3.04, 14.12], [1.05, 6.09, 14.12], [5.38, 5.31, 14.18], [2.14, 3.04, 15.98], [4.28, 6.09, 15.98], [2.14, 5.39, 15.98], [6.41, 2.25, 15.98], [5.38, 5.31, 17.79], [1.05, 6.09, 17.84], [5.37, 3.04, 17.84], [3.24, 2.27, 17.9], [4.28, 6.09, 19.7], [2.14, 3.04, 19.7], [6.47, 2.34, 19.7], [2.08, 5.29, 19.7], [3.24, 2.27, 21.51], [5.37, 3.04, 21.56], [1.05, 6.09, 21.56], [5.38, 5.31, 21.62], [2.12, 3.05, 23.39], [4.27, 6.07, 23.41], [2.12, 5.39, 23.43], [6.38, 2.27, 23.51], [5.32, 5.31, 25.27], [7.43, 6.18, 25.24], [5.42, 2.96, 25.49], [3.24, 2.27, 25.29], [6.25, 0.19, 26.66], [2.14, 3.09, 27.05], [6.49, 2.32, 27.45], [1.93, 5.33, 27.12], [3.33, 2.68, 28.85], [4.72, 0.83, 28.91], [3.51, 9.74, 7.24], [3.05, 11.65, 6.51], [6.21, 9.44, 9.0], [2.1, 12.09, 8.4], [6.39, 11.57, 8.34], [4.26, 8.31, 8.6], [3.18, 11.45, 10.32], [5.38, 12.07, 10.31], [3.18, 9.19, 10.42], [7.54, 8.33, 10.49], [2.1, 12.17, 12.26], [6.42, 9.13, 12.26], [4.28, 8.43, 12.26], [6.36, 11.38, 12.26], [7.52, 8.36, 14.07], [3.19, 9.13, 14.12], [5.33, 12.17, 14.12], [3.2, 11.4, 14.18], [6.42, 9.13, 15.98], [2.1, 12.17, 15.98], [6.42, 11.47, 15.98], [4.22, 8.34, 15.98], [3.2, 11.4, 17.79], [5.33, 12.17, 17.84], [3.19, 9.13, 17.84], [7.52, 8.36, 17.9], [2.1, 12.17, 19.7], [6.42, 9.13, 19.7], [4.28, 8.43, 19.7], [6.36, 11.38, 19.7], [7.52, 8.36, 21.51], [3.19, 9.13, 21.56], [5.33, 12.17, 21.56], [3.2, 11.4, 21.62], [6.38, 9.17, 23.35], [0.01, 0.01, 23.4], [6.42, 11.51, 23.45], [4.2, 8.32, 23.45], [3.25, 11.37, 25.19], [3.32, 0.0, 25.39], [3.25, 9.03, 25.4], [7.52, 8.44, 25.22], [3.95, 6.41, 26.76], [6.47, 9.06, 27.11], [4.3, 8.57, 27.35], [6.36, 11.41, 27.3], [7.86, 8.11, 28.55], [7.44, 5.89, 29.11], [3.32, 5.53, 41.49], [7.25, 5.68, 41.4], [2.03, 7.38, 41.32], [5.54, 3.92, 41.15], [6.73, 2.08, 40.78], [1.59, 3.78, 40.34], [3.97, 4.58, 39.37], [2.11, 6.18, 39.33], [6.38, 5.39, 38.96], [5.99, 2.97, 38.84], [1.9, 3.89, 37.96], [2.59, 7.41, 37.63], [3.69, 5.49, 37.02], [0.7, 2.34, 37.06], [1.31, 5.89, 36.69], [5.9, 4.19, 36.66], [2.53, 7.56, 35.32], [1.46, 3.66, 35.33], [2.74, 5.34, 34.92], [6.33, 1.86, 34.94], [6.0, 4.01, 34.3], [7.3, 5.78, 34.02], [3.27, 6.57, 33.14], [2.86, 4.13, 33.02], [0.67, 3.36, 32.55], [5.25, 4.99, 32.53], [1.21, 5.83, 31.65], [3.31, 5.39, 31.23], [2.99, 7.54, 30.76], [6.47, 4.34, 30.59], [2.07, 3.79, 30.35], [6.61, 2.04, 30.26], [1.87, 9.59, 41.49], [5.79, 9.74, 41.4], [7.04, 11.43, 41.32], [4.09, 7.97, 41.15], [5.27, 6.14, 40.78], [6.6, 7.84, 40.34], [2.51, 8.64, 39.37], [7.12, 10.23, 39.33], [4.92, 9.45, 38.96], [4.53, 7.03, 38.84], [6.91, 7.95, 37.96], [7.6, 11.47, 37.63], [2.23, 9.55, 37.02], [5.71, 6.4, 37.06], [6.32, 9.94, 36.69], [4.44, 8.25, 36.66], [7.53, 11.64, 35.33], [6.47, 7.7, 35.33], [7.75, 9.4, 34.93], [4.91, 5.88, 34.93], [4.52, 8.07, 34.36], [5.82, 9.84, 34.08], [8.26, 10.65, 33.17], [1.41, 8.18, 33.05], [5.69, 7.39, 32.66], [3.79, 9.06, 32.6], [6.18, 9.92, 31.71], [1.84, 9.48, 31.31], [8.03, 11.59, 30.75], [4.96, 8.38, 30.77], [7.02, 7.92, 30.53], [5.16, 6.17, 30.4], [4.78, 1.47, 41.49], [2.24, 1.62, 41.4], [3.49, 3.32, 41.32], [2.63, 12.03, 41.15], [3.81, 10.2, 40.78], [5.15, 11.89, 40.34], [5.42, 0.52, 39.37], [3.57, 2.12, 39.33], [1.37, 1.33, 38.96], [3.07, 11.09, 38.84], [5.46, 12.0, 37.96], [4.05, 3.35, 37.63], [5.15, 1.43, 37.02], [4.26, 10.46, 37.06], [2.77, 1.83, 36.69], [0.89, 0.13, 36.66], [4.0, 3.51, 35.31], [5.0, 11.78, 35.33], [4.18, 1.3, 34.93], [3.43, 9.96, 34.95], [3.04, 12.16, 34.36], [2.27, 1.75, 34.04], [4.7, 2.54, 33.12], [4.33, 0.07, 33.08], [4.21, 11.46, 32.7], [0.27, 0.98, 32.54], [2.63, 1.84, 31.69], [4.8, 1.32, 31.3], [4.49, 3.52, 30.65], [1.44, 0.26, 30.72], [5.57, 11.9, 30.68], [3.71, 10.2, 30.47]], "relaxed_positions_A": [[5.69, 3.65, 7.24], [5.23, 5.56, 6.51], [1.93, 3.35, 9.0], [4.29, 6.0, 8.4], [2.1, 5.49, 8.34], [6.45, 2.22, 8.6], [5.36, 5.36, 10.32], [1.1, 5.99, 10.31], [5.36, 3.1, 10.42], [3.25, 2.24, 10.49], [4.28, 6.09, 12.26], [2.14, 3.04, 12.26], [6.47, 2.34, 12.26], [2.08, 5.29, 12.26], [3.24, 2.27, 14.07], [5.37, 3.04, 14.12], [1.05, 6.09, 14.12], [5.38, 5.31, 14.18], [2.14, 3.04, 15.98], [4.28, 6.09, 15.98], [2.14, 5.39, 15.98], [6.41, 2.25, 15.98], [5.38, 5.31, 17.79], [1.05, 6.09, 17.84], [5.37, 3.04, 17.84], [3.24, 2.27, 17.9], [4.28, 6.09, 19.7], [2.14, 3.04, 19.7], [6.47, 2.34, 19.7], [2.08, 5.29, 19.7], [3.24, 2.27, 21.51], [5.37, 3.04, 21.56], [1.05, 6.09, 21.56], [5.38, 5.31, 21.62], [2.13, 3.05, 23.4], [4.27, 6.08, 23.42], [2.13, 5.39, 23.43], [6.39, 2.28, 23.47], [5.34, 5.33, 25.28], [7.46, 6.16, 25.26], [5.41, 3.02, 25.43], [3.25, 2.29, 25.28], [6.26, 0.2, 26.74], [2.16, 3.09, 27.08], [6.46, 2.37, 27.37], [1.97, 5.34, 27.14], [3.32, 2.62, 28.88], [4.77, 0.76, 28.93], [3.51, 9.74, 7.24], [3.05, 11.65, 6.51], [6.21, 9.44, 9.0], [2.1, 12.09, 8.4], [6.39, 11.57, 8.34], [4.26, 8.31, 8.6], [3.18, 11.45, 10.32], [5.38, 12.07, 10.31], [3.18, 9.19, 10.42], [7.54, 8.33, 10.49], [2.1, 12.17, 12.26], [6.42, 9.13, 12.26], [4.28, 8.43, 12.26], [6.36, 11.38, 12.26], [7.52, 8.36, 14.07], [3.19, 9.13, 14.12], [5.33, 12.17, 14.12], [3.2, 11.4, 14.18], [6.42, 9.13, 15.98], [2.1, 12.17, 15.98], [6.42, 11.47, 15.98], [4.22, 8.34, 15.98], [3.2, 11.4, 17.79], [5.33, 12.17, 17.84], [3.19, 9.13, 17.84], [7.52, 8.36, 17.9], [2.1, 12.17, 19.7], [6.42, 9.13, 19.7], [4.28, 8.43, 19.7], [6.36, 11.38, 19.7], [7.52, 8.36, 21.51], [3.19, 9.13, 21.56], [5.33, 12.17, 21.56], [3.2, 11.4, 21.62], [6.4, 9.17, 23.37], [0.01, 0.02, 23.41], [6.42, 11.51, 23.44], [4.21, 8.34, 23.44], [3.24, 11.39, 25.2], [3.29, 0.02, 25.37], [3.25, 9.09, 25.36], [7.54, 8.43, 25.22], [4.02, 6.38, 26.9], [6.49, 9.08, 27.12], [4.31, 8.59, 27.3], [6.35, 11.41, 27.27], [7.88, 8.14, 28.55], [7.47, 5.89, 29.13], [3.33, 5.53, 41.55], [7.26, 5.68, 41.46], [2.03, 7.37, 41.37], [5.55, 3.91, 41.2], [6.73, 2.08, 40.83], [1.6, 3.77, 40.39], [3.97, 4.58, 39.43], [2.12, 6.17, 39.38], [6.38, 5.38, 39.01], [5.99, 2.97, 38.89], [1.91, 3.88, 38.01], [2.6, 7.4, 37.68], [3.69, 5.49, 37.08], [0.71, 2.34, 37.11], [1.31, 5.88, 36.75], [5.9, 4.19, 36.71], [2.54, 7.55, 35.35], [1.45, 3.66, 35.36], [2.73, 5.33, 34.94], [6.33, 1.86, 34.98], [5.99, 4.02, 34.35], [7.3, 5.78, 34.03], [3.26, 6.56, 33.16], [2.85, 4.13, 33.04], [0.66, 3.35, 32.58], [5.26, 4.98, 32.55], [1.2, 5.83, 31.65], [3.31, 5.38, 31.24], [3.0, 7.54, 30.8], [6.47, 4.31, 30.6], [2.06, 3.76, 30.38], [6.59, 2.01, 30.34], [1.87, 9.58, 41.55], [5.8, 9.73, 41.46], [7.04, 11.43, 41.37], [4.09, 7.97, 41.2], [5.27, 6.14, 40.83], [6.61, 7.83, 40.39], [2.51, 8.63, 39.43], [7.13, 10.23, 39.38], [4.92, 9.44, 39.01], [4.53, 7.03, 38.89], [6.92, 7.94, 38.01], [7.61, 11.46, 37.68], [2.24, 9.55, 37.08], [5.72, 6.4, 37.11], [6.33, 9.94, 36.75], [4.44, 8.25, 36.71], [7.53, 11.63, 35.38], [6.47, 7.69, 35.37], [7.75, 9.39, 34.97], [4.89, 5.88, 34.96], [4.53, 8.06, 34.39], [5.83, 9.84, 34.1], [8.26, 10.64, 33.21], [1.4, 8.16, 33.07], [5.68, 7.38, 32.66], [3.8, 9.05, 32.62], [6.17, 9.9, 31.74], [1.83, 9.47, 31.32], [8.03, 11.59, 30.81], [4.96, 8.37, 30.74], [7.02, 7.91, 30.52], [5.17, 6.13, 30.42], [4.79, 1.47, 41.55], [2.25, 1.62, 41.46], [3.49, 3.31, 41.37], [2.63, 12.03, 41.2], [3.81, 10.2, 40.83], [5.15, 11.89, 40.39], [5.43, 0.52, 39.43], [3.58, 2.11, 39.38], [1.37, 1.33, 39.01], [3.08, 11.08, 38.89], [5.46, 12.0, 38.01], [4.06, 3.35, 37.68], [5.15, 1.43, 37.08], [4.26, 10.45, 37.11], [2.77, 1.82, 36.75], [0.89, 0.13, 36.71], [3.99, 3.51, 35.34], [5.0, 11.77, 35.37], [4.18, 1.29, 34.96], [3.44, 9.95, 34.99], [3.04, 12.15, 34.39], [2.27, 1.75, 34.07], [4.7, 2.54, 33.16], [4.32, 0.06, 33.11], [4.2, 11.46, 32.72], [0.27, 0.98, 32.58], [2.62, 1.84, 31.71], [4.78, 1.31, 31.34], [4.48, 3.5, 30.69], [1.45, 0.24, 30.72], [5.58, 11.88, 30.71], [3.7, 10.17, 30.5]], "largest_force_eV_per_A": 0.015}, "notes_on_the_results": {"warnings": ["Cu₂ZnGeS₄'s bare levels, and so the dipole, are those of its partly filled plane, and may be far from a real surface's. So may the line-up, where the crystals hardly bond.", "The joined cell has rearranged, moving an atom of Cu in Cu₂ZnGeS₄ by 1.7 Å, and another search could end elsewhere."]}, "run_times": ["structure search with the learned potential PET-MAD and D3 (192 atoms): 375 s on 16 vCPUs (AMD EPYC).", "r²SCAN+rVV10 potentials and edges of a bulk crystal in our DFT code (8 atoms): 7 s on 16 vCPUs (AMD EPYC).", "HSE06 band edges of a bulk crystal in our DFT code (8 atoms): 18 s on 16 vCPUs (AMD EPYC).", "r²SCAN+rVV10 relaxation of a slab in our DFT code, 3 runs (96 to 192 atoms): 189 to 754 s each on 16 vCPUs (AMD EPYC, Intel Xeon).", "r²SCAN+rVV10 single point of a slab in our DFT code (192 atoms): 427 s on 60 vCPUs (AMD EPYC).", "r²SCAN+rVV10 single point of a slab in our DFT code, 2 runs (96 atoms): 148 to 184 s each on 16 vCPUs (AMD EPYC)."]}